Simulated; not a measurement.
{"formula": "RhCl4F6", "space_group": "P2_1/c", "property": "orbital make-up of the electronic states", "method": {"name": "r²SCAN+rVV10, with Löwdin's projections of the states", "program": "our DFT code", "known_error": "In our tests on 61 crystals, our DFT code and VASP agreed within 0.05 eV on a centre and 1 point on a share nine times in ten, but another choice of orbitals often changes a share by 10 to 60% of itself, and typically moves a centre by 0.1 eV, or by 0.3 for an early metal's d and 0.7 for a metal's p."}, "notes": ["Our DFT code projects the states on free atoms' orbitals, made orthogonal by Löwdin's method, and our own script averages over energy, so counts and shares are approximate.", "A shell's centre is the mean energy of the middle 80% of its filled states, over all its element's atoms, and its marks are the means around their 10% and 90% points. Its count includes its share of the bonds, so a formally empty shell has one too.", "What a shell has below the lowest energy that is counted, as in the 2s bands of N, O and F, is left out, so its count can be short.", "Energies are from the valence-band top, and states are counted down to −12 eV. A shell may have gaps between its marks, so its centre is a mean and needn't be a level. Weight in a distant band can pull a mark far out, and the centre too.", "The shares of the highest filled and the lowest empty state are means over any states that are degenerate with them. Those within 0.3 eV can differ, since a flatter band nearby can outweigh that state.", "The rest of the states lies in shells that aren't named, such as most elements' outer s, or in no orbital, as between the atoms. Most metals' empty p shells aren't projected on, so their neighbours' counts and shares take in part of that weight.", "The remaining notes are on the crystal's structure and ground state.", "Without a U, the gap in r²SCAN+rVV10 of a compound with moments on an open d shell can be several times too narrow.", "r²SCAN+rVV10 can choose the wrong magnetic order, or give one to a crystal that really has none."], "caution": "The crystal's structure or ground state is in some doubt; see the notes after the results.", "values": {"filled_shells": {"Rh 4d": {"electrons_per_atom": 6.3, "centre_eV": -4.64, "lower_mark_eV": -6.9, "upper_mark_eV": -0.5}, "Cl 3p": {"electrons_per_atom": 4.6, "centre_eV": -3.06, "lower_mark_eV": -5.9, "upper_mark_eV": -0.5}, "F 2p": {"electrons_per_atom": 5.5, "centre_eV": -3.36, "lower_mark_eV": -6.0, "upper_mark_eV": -1.8}}, "shares_within_0.3_eV_of_the_valence_band_top_percent": {"Rh 4d": 46, "F 2p": 42, "Cl 3p": 11, "the rest": 2}, "shares_within_0.3_eV_of_the_conduction_band_bottom_percent": {"Rh 4d": 37, "Cl 3p": 34, "F 2p": 28, "the rest": 1}, "shares_of_the_highest_filled_state_percent": {"Rh 4d": 45, "F 2p": 42, "Cl 3p": 12, "the rest": 1}, "shares_of_the_lowest_empty_state_percent": {"Cl 3p": 97, "F 2p": 2, "Rh 4d": 1}}, "structure": {"cell": {"a": 4.941, "b": 10.268, "c": 7.254, "beta": 87.49}, "sites": [["Rh", "2a", 0, 0, 0], ["Cl", "4e", 0.2495, 0.1276, 0.4513], ["Cl", "4e", 0.4616, 0.6451, 0.8741], ["F", "4e", 0.1143, 0.6444, 0.638], ["F", "4e", 0.1412, 0.5786, 0.2807], ["F", "4e", 0.3179, 0.0865, 0.0329]], "relaxed_in": "r²SCAN+rVV10", "starting_structure": "a guess, made by putting other elements into another crystal's structure, and relaxing or resizing it with learned potentials"}, "ground_state": {"method": "r²SCAN+rVV10", "program": "our DFT code", "energy_above_hull_meV_per_atom": 0, "magnetic_order": "antiferromagnetic"}, "notes_on_the_results": {"notes": ["The remaining notes are on the crystal's structure and ground state.", "The ground state leaves out spin–orbit coupling, which is strong on Rh, and can change or remove the moments, and with them the order and any gap."]}, "run_times": {"this_property": ["Our DFT code, r²SCAN+rVV10 single point with density of states (44 atoms, 4×4×4 k-mesh, 392-point k-mesh for the density of states, spin-polarised): 21 min on 16 vCPUs (Intel Xeon)."]}}